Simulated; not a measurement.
{"property": "how strain changes a point defect's energies", "host": "hexagonal La2O3", "formula": "La2O3", "defect": "Bi on a site of La", "symbol": "Bi_La", "method": "Plane-wave PAW DFT, in a supercell of 120 sites with one k-point away from Γ, Gaussian smearing of 0.01 eV and no symmetry, at 0 K and without vibrations, dispersion or spin–orbit coupling. Each charge starts from its own lowest site, structure and spin, which a search of many sites, rebonded shapes and random moves had found in r²SCAN and HSE06, without strain. HSE06 relaxed the atoms to 0.005 eV/Å without strain, and to 0.01 at each strain of the series. DD-r²SCAN and r²SCAN each moved the atoms again, without strain. Each method has its own lattice and elastic constants, and its cutoff's middle is 510 eV in HSE06, 570 eV in DD-r²SCAN and 570 eV in r²SCAN. DD-r²SCAN is a dielectric-dependent global hybrid on r²SCAN, whose 22.5% of exact exchange is the inverse of r²SCAN's optical permittivity. Each relaxed cell was searched for lower electronic states. A strained one starts from the unstrained structure and magnetic order, so another form may come lower under strain. Dipoles come from the stress less the perfect supercell's, averaged over the defect's own symmetry. Charged formation energies have Kumagai and Oba's correction, with r²SCAN's static permittivity and its slope in the strain. Their dipoles take the band edge's own slope, in place of the program's estimated offset.", "known_error": "Against measurements, and as a share of their mean size, HSE06 missed the volumes of 12 dopants in Si, Ge, GaAs and diamond by 20% on average, the pressure shifts of 16 levels in Si, Ge, GaAs and InP by 19%, and the traceless dipoles of 6 defects in Si and diamond by 26%, with every clear sign right. Most of those levels' shifts are largely the band's own. No other host was checked, and so no oxide or nitride.", "definitions": "Strain and stress are positive in tension. The conventional cell's a lies along x and its b in the plane of x and y, and tensors are listed as xx, yy, zz, yz, xz and xy. The elastic dipole is minus the formation energy's slope in the strain, with the atoms' chemical potentials fixed. The relaxation volume is that energy's slope in the pressure, where 1 Å³ is 6.24 meV/GPa. It's the crystal's change of volume at a fixed number of sites. An atom's listed neighbours are only its nearest, and may leave out bonds that are over about a tenth longer. A charged defect's values depend on where its electrons go, and have the Fermi level tied to the valence band's top unless they name the conduction band. Where a strain splits either edge, dipoles and slopes take its mean, while the series takes the highest valence state and the lowest conduction one. In this host two valleys of the valence band's top are nearly level, so its slope is a blend of theirs. Under biaxial strain the crystal is a film on the named plane with a free face, and under uniaxial stress a bar along the named direction with free sides, both by linear elasticity. Slopes are for the printed orientation under each equivalent plane or direction. The series takes at each sign the one that lowers the energy most, as if the defect could turn. Each charge is oriented and turned by itself, so the difference of two charges' printed slopes needn't be a level's. The values hold only for the printed form and its copies under the host's symmetry. Any form on an unlike site or along an unlike bond wasn't strained, though it can lie close in energy and have slopes of the other sign.", "notes": ["By the search it can also take the charge -2, at which it wasn't strained."], "host_crystal": {"space_group": "P-3m1", "a_b_c_Å": {"HSE06": [3.919, 3.919, 6.139], "DD-r²SCAN": [3.923, 3.923, 6.111], "r²SCAN": [3.935, 3.935, 6.127]}, "volume_per_atom_Å3": {"HSE06": 16.33, "DD-r²SCAN": 16.29, "r²SCAN": 16.43}, "bulk_modulus_GPa": {"HSE06": 117, "DD-r²SCAN": 121, "r²SCAN": 116}, "elastic_constants_in_HSE06_GPa": {"C11": 215, "C12": 127, "C13": 83, "C14": 35, "C24": -35, "C33": 138, "C44": 63, "C56": 35, "C66": 44}, "band_gap_eV": {"HSE06": 5.28, "DD-r²SCAN": 6.05, "r²SCAN": 4.23}, "gap_under_pressure_meV_per_GPa": {"HSE06": 5.2, "DD-r²SCAN": 3.0, "r²SCAN": 1.8}, "dipole_to_add_per_unit_charge_for_the_conduction_band_in_HSE06_eV": [3.6, 3.6, -1.3, 0.0, 0.0, 0.0]}, "states": [{"charge": 2, "net_spin_μB": 0, "structure_in_HSE06": {"point_group_within_0.1_Å": "m", "in_words": "One Bi has 6 O at 2.10 to 2.17 Å, and lies 0.23 Å from a site of La, which in the perfect crystal has 7 neighbours at a mean 2.53 Å. The host's other largest moves are O by 1.05 Å, O by 0.47 Å, O by 0.47 Å and O by 0.45 Å.", "nearest_atoms_Å": ["Bi 0.00 0.00 0.00", "O 1.59 0.91 -1.03", "O 0.00 -1.84 -1.01", "O -1.59 0.91 -1.03", "O 1.58 -0.90 1.19", "O -1.58 -0.90 1.19", "O 0.00 1.83 1.17", "O 0.00 -0.01 -3.73"]}, "Bader_charges_and_volumes_in_HSE06": "Bi +2.57 e and 12.9 Å³; the perfect host's La +2.13 e and 18.6 Å³; the perfect host's O -1.42 e and 14.8 Å³", "elastic_dipole_eV": {"HSE06": [-1.3, -1.2, 6.7, -0.5, 0.0, 0.0], "DD-r²SCAN": [-3.2, -3.2, 6.2, 0.0, 0.0, 0.0], "r²SCAN": [-3.1, -3.1, 7.5, 0.0, 0.0, 0.0]}, "relaxation_volume_Å3": {"HSE06": 5.0, "DD-r²SCAN": 3.7, "r²SCAN": 5.1}, "relaxation_volume_with_the_Fermi_level_at_the_conduction_band_Å3": {"HSE06": 6.7, "DD-r²SCAN": 4.6, "r²SCAN": 5.7}, "slopes_of_the_formation_energy": {"meV_per_%_of_biaxial_strain": {"(0 0 1)": {"HSE06": 106, "DD-r²SCAN": 141, "r²SCAN": 158}}, "meV_per_%_of_strain_under_uniaxial_stress": {"[1 0 0]": {"HSE06": 14, "DD-r²SCAN": 27, "r²SCAN": 30}, "[1 1 0], [0 1 0]": {"HSE06": 20, "DD-r²SCAN": 27, "r²SCAN": 30}}}}, {"charge": 0, "net_spin_μB": 0, "structure_in_HSE06": {"point_group_within_0.1_Å": "3m", "in_words": "One Bi has 4 O at 2.18 to 2.24 Å, and lies 0.15 Å from a site of La, which in the perfect crystal has 7 neighbours at a mean 2.53 Å.", "nearest_atoms_Å": ["Bi 0.00 0.00 0.00", "O 0.00 0.00 2.18", "O 1.90 -1.09 0.48", "O 0.00 2.19 0.48", "O -1.90 -1.09 0.48"]}, "Bader_charges_and_volumes_in_HSE06": "Bi +1.88 e and 19.3 Å³", "elastic_dipole_eV": {"HSE06": [-0.2, -0.2, 0.4, 0.0, 0.0, 0.0], "DD-r²SCAN": [-0.8, -0.8, 0.1, 0.0, 0.0, 0.0], "r²SCAN": [-0.6, -0.6, 0.1, 0.0, 0.0, 0.0]}, "relaxation_volume_Å3": {"HSE06": 0.2, "DD-r²SCAN": -0.3, "r²SCAN": -0.2}, "slopes_of_the_formation_energy": {"meV_per_%_of_biaxial_strain": {"(0 0 1)": {"HSE06": 9, "DD-r²SCAN": 16, "r²SCAN": 14}}, "meV_per_%_of_strain_under_uniaxial_stress": {"[1 0 0], [1 1 0], [0 1 0]": {"HSE06": 2, "DD-r²SCAN": 3, "r²SCAN": 3}}}}], "levels": [{"transition": "(+2/0)", "above_the_valence_band_eV": {"HSE06": 1.39, "DD-r²SCAN": 1.78, "r²SCAN": 0.67}, "growth_of_its_distance_from_the_valence_band_meV_per_GPa": {"HSE06": -15, "DD-r²SCAN": -12, "r²SCAN": -16}, "growth_of_its_distance_from_the_conduction_band_meV_per_GPa": {"HSE06": 20, "DD-r²SCAN": 15, "r²SCAN": 18}}], "agreement_of_the_methods": "Each of the defect's volumes and slopes has 3 methods. Of the 8 that aren't close to zero, they agree on every sign, and their range is a median 32% of the largest size. They agree on the order of the charges' volumes.", "series_in_HSE06": {"hydrostatic_pressure": {"volume_change_%": [-1.5, 0.0, 1.5], "pressure_GPa": [1.81, 0.0, -1.7], "band_gap_eV": [5.284, 5.28, 5.272], "charge_+2": {"change_in_formation_energy_meV": [52, 0, -61], "the_same_at_the_conduction_band_meV": [61, 0, -77], "mean_distance_from_Bi_to_its_6_nearest_O_Å": [2.134, 2.137, 2.141]}, "charge_0": {"change_in_formation_energy_meV": [-1, 0, -7], "mean_distance_from_Bi_to_its_4_nearest_O_Å": [2.225, 2.227, 2.227]}, "(+2/0)_above_the_valence_band_eV": [1.36, 1.387, 1.414]}, "biaxial_strain_on_(0 0 1)": {"strain_%": [-2.0, -1.0, 0.0, 1.0, 2.0], "stress_GPa": [-5.24, -2.52, 0.0, 2.3, 4.39], "volume_change_per_unit_strain": 0.79, "band_gap_eV": [5.377, 5.353, 5.28, 5.163, 5.05], "rise_of_the_valence_top_beyond_its_mean_slope_meV": [62, 15, 0, 29, 56], "charge_+2": {"change_in_formation_energy_meV": [-136, -87, 0, 149, 262], "the_same_at_the_conduction_band_meV": [58, 60, 0, -85, -197], "mean_distance_from_Bi_to_its_6_nearest_O_Å": [2.131, 2.134, 2.137, 2.14, 2.142]}, "charge_0": {"change_in_formation_energy_meV": [-33, -13, 0, 5, 2], "mean_distance_from_Bi_to_its_4_nearest_O_Å": [2.215, 2.22, 2.227, 2.233, 2.24]}, "(+2/0)_above_the_valence_band_eV": [1.438, 1.424, 1.387, 1.315, 1.257]}, "uniaxial_stress_along_[1 0 0]_unless_another_is_named": {"strain_%": [-1.0, 0.0, 1.0], "stress_GPa": [-0.83, 0.0, 0.81], "volume_change_per_unit_strain": 0.13, "band_gap_eV": [5.257, 5.28, 5.249], "rise_of_the_valence_top_beyond_its_mean_slope_meV": [35, 0, 14], "charge_+2": {"direction": ["[1 1 0]", null, "[1 0 0]"], "change_in_formation_energy_meV": [45, 0, 37], "the_same_at_the_conduction_band_meV": [0, 0, -24], "mean_distance_from_Bi_to_its_6_nearest_O_Å": [2.137, 2.137, 2.138]}, "charge_0": {"change_in_formation_energy_meV": [-3, 0, 1], "mean_distance_from_Bi_to_its_4_nearest_O_Å": [2.225, 2.227, 2.228]}, "(+2/0)_above_the_valence_band_eV": [1.362, 1.387, 1.369]}}, "run_times": ["HSE06 relaxation and search for lower states of the perfect supercell, in the DFT code (120 atoms): 48 s on one H200.", "HSE06 relaxation and search for lower states, in the DFT code, 2 runs (120 atoms): 31 to 32 s each on one H100.", "HSE06 relaxations and searches for lower states under strain of the perfect supercell, in the DFT code, 4 runs (120 atoms): 49 to 87 s each on one H200.", "HSE06 relaxations and searches for lower states under strain, in the DFT code, 2 runs (120 atoms): 225 to 272 s each on one H100.", "DD-r²SCAN relaxation and search for lower states of the perfect supercell, in the DFT code (120 atoms): 39 s on one H200.", "DD-r²SCAN relaxation and search for lower states, in the DFT code, 2 runs (120 atoms): 41 s each on one H100.", "r²SCAN relaxation and search for lower states of the perfect supercell, in the DFT code (120 atoms): 177 s on 8 vCPUs (AMD EPYC).", "r²SCAN relaxation and search for lower states, in the DFT code, 2 runs (120 atoms): 252 to 391 s each on 8 vCPUs (Intel Xeon)."]}